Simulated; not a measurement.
{"property": "segregation of a dopant, solute or vacancy to a planar fault", "host": "SiC", "host_structure": "zinc-blende", "fault": "antiphase boundary on (1 1 0)", "guest": "Te on a site of Si, neutral", "series": ["Guests on sites of Si at the antiphase boundary on (1 1 0) in zinc-blende SiC"], "definition": "A segregation energy is that of the cell with the guest at a site, less that with it at the reference, 8.5 Å from the fault's middle. A negative one means that the fault binds the guest. The two elements change places across the boundary, so that as built like atoms bond, as many of each. As the clean fault relaxed, its two sides moved 0.4 Å sideways from the ideal structure's. The record is for this charge alone, which needn't be the stable one.", "method": "r²SCAN, with plane waves and PAW, in a fixed periodic cell of 352 sites, in which the faults lie 17 Å apart and the guest 10.7 Å from its images. The learned potential PET-MAD, which knows no charge, relaxed 23 starts, with the guest or its neighbours pushed off each site. r²SCAN relaxed every atom, from each ideal site, and from six pushes of the guest or a neighbour, shaken and without symmetry. The plane waves faded out smoothly about a cutoff of 390 eV, with Gaussian smearing of 0.01 eV, and energies are taken to zero width. The k-mesh was 2×2×1, shifted off Γ. The DFT code's search for lower electronic states ran on each final structure, and included magnetic ones. HSE06 and PBEsol repeated the main sites as single points on r²SCAN's structures, at 390 and 390 eV. The structures were scaled by 1.000 for PBEsol, which brings the pure host to that functional's own volume. There is no spin–orbit coupling, and no vibration or temperature. Neighbours are listed out to 2.30 Å, or to 1.22 times the nearest one's distance if that is more.", "known_errors": "No segregation energy has been checked against a measurement. Wider or longer cells moved ten guests' energies by 0.003 eV (3%) on average, and at most by 0.019. A search with about three times the starts, and harder shakes, changed one of 32 cases drawn at random by over 0.01 eV: an interstitial H, by 0.08. None of those guests had a lone pair.", "doubts": ["Some of these results are doubtful; see the notes after them."], "segregation_energy_on_the_site_nearest_the_fault's_middle_eV": {"r2SCAN": -1.22, "HSE06": -1.184, "PBEsol": -1.287}, "agreement": "The methods agree on the sign. They span 0.103, or 8% of their mean size.", "sites": [{"height_ang": -0.87, "segregation_energy_eV": {"r2SCAN": -1.22, "HSE06": -1.184, "PBEsol": -1.287}, "r2SCAN": {"without_the_guest": {"neighbours_ang": "1 C at 1.869, 2 C at 1.894, 1 Si at 2.290"}, "neighbours_ang": "1 C at 2.040, 2 C at 2.129, 1 Si at 2.430", "move_off_the_site_ang": 0.12, "gap_on_a_mesh_that_misses_the_band_edges_eV": 0.03}}, {"height_ang": -2.32, "segregation_energy_eV": {"r2SCAN": -1.023, "HSE06": -1.029, "PBEsol": -0.991}, "r2SCAN": {"without_the_guest": {"neighbours_ang": "2 C at 1.884, 1 C at 1.900, 1 C at 1.925"}, "neighbours_ang": "2 C at 2.089, 1 C at 2.124", "move_off_the_site_ang": 0.12, "gap_on_a_mesh_that_misses_the_band_edges_eV": 0.36}}, {"height_ang": -3.91, "segregation_energy_eV": {"r2SCAN": 0.054}, "r2SCAN": {"without_the_guest": {"neighbours_ang": "1 C at 1.866, 1 C at 1.881, 2 C at 1.886"}, "neighbours_ang": "3 C at 2.077, 1 C at 2.199", "move_off_the_site_ang": 0.31, "gap_on_a_mesh_that_misses_the_band_edges_eV": 0.35}}, {"height_ang": -5.43, "segregation_energy_eV": {"r2SCAN": -0.05}, "r2SCAN": {"without_the_guest": {"neighbours_ang": "2 C at 1.886, 1 C at 1.891, 1 C at 1.899"}, "neighbours_ang": "1 C at 2.079, 1 C at 2.092, 1 C at 2.110, 1 C at 2.208", "move_off_the_site_ang": 0.3, "gap_on_a_mesh_that_misses_the_band_edges_eV": 0.43}}, {"height_ang": -6.98, "segregation_energy_eV": {"r2SCAN": 0.042}, "r2SCAN": {"without_the_guest": {"neighbours_ang": "2 C at 1.882, 2 C at 1.887"}, "neighbours_ang": "2 C at 2.045, 2 C at 2.062", "move_off_the_site_ang": 0.02, "gap_on_a_mesh_that_misses_the_band_edges_eV": 0.0}}, {"height_ang": 8.52, "role": "the reference", "stands_at_eV": 0.0, "r2SCAN": {"without_the_guest": {"neighbours_ang": "4 C at 1.888"}, "neighbours_ang": "1 C at 2.077, 2 C at 2.089, 1 C at 2.202", "move_off_the_site_ang": 0.28, "gap_on_a_mesh_that_misses_the_band_edges_eV": 0.39}}], "relaxation_volume_at_the_reference_from_the_cell's_pressure_r2SCAN_ang3": 9.7, "clean_fault_r2SCAN": {"energy_mJ_per_m2": 2265, "expansion_along_the_normal_ang": 0.091, "volume_for_each_site_ang3": 10.39}, "perfect_crystal_r2SCAN": {"space_group": "F-43m (216)", "unstrained_cell_to_which_the_indices_refer": {"a_ang": 4.356, "b_ang": 4.356, "c_ang": 4.356, "alpha": 90.0, "beta": 90.0, "gamma": 90.0}, "bulk_modulus_at_fixed_shape_and_sites_GPa": 227, "unstrained_gap_eV": 1.72}, "structures_r2SCAN": {"about": "The atoms are those nearest the guest, in Å from it, with z along the fault's normal.", "cell_ang": [[6.161, -8.713, 0.0], [6.161, 8.713, 0.0], [0.0, 0.0, 34.066]], "at_a_height_of_-0.87_ang": ["Te 0.000 0.000 0.000", "C 0.000 -1.067 -1.738", "C -1.653 1.339 0.077", "C 1.653 1.339 0.077", "Si 0.000 -1.547 1.874", "C -1.548 1.912 1.572", "C 1.549 1.912 1.572", "Si -1.581 -2.081 -1.537", "Si 1.581 -2.081 -1.537", "Si 3.120 0.103 -0.056", "Si -3.119 0.103 -0.056", "Si 0.000 0.144 -3.164", "Si -1.554 2.374 -1.547", "Si 1.554 2.374 -1.548", "C 0.000 -0.313 3.228", "C -1.551 -2.512 1.573", "C 1.552 -2.512 1.573", "Si 0.000 3.015 1.691"], "at_the_reference": ["Te 0.000 0.000 0.000", "C -1.474 -1.464 0.000", "C 0.294 1.040 -1.787", "C 0.294 1.040 1.787", "C 1.797 -1.272 0.000", "Si -2.883 -0.162 0.000", "Si -1.328 2.038 -1.557", "Si -1.328 2.038 1.557", "Si 1.830 2.061 -1.590", "Si 1.830 2.061 1.590", "Si -1.332 -2.417 -1.584", "Si -1.332 -2.417 1.584", "Si 0.251 -0.177 -3.190", "Si 0.251 -0.177 3.190", "Si 3.325 -0.144 0.000", "Si 1.766 -2.352 -1.564", "Si 1.766 -2.352 1.564", "C -1.299 3.109 0.000", "C -2.845 0.913 1.559", "C -2.845 0.913 -1.559"]}, "notes_on_the_results": {"doubts": ["In HSE06 the DFT code warned of gap_may_close. That is a numerical caution on a cell with little or no gap, and not a finding.", "The two farthest sites differ by 0.042 eV, or 3% of the largest energy near the fault, so the reference is that uncertain.", "At some sites the cell has almost no gap, so a level is partly filled, and the guest needn't have the cell's charge."]}, "run_times": ["r²SCAN relaxation of the perfect crystal, in the DFT code (2 atoms): 8 s on 8 vCPUs (AMD EPYC).", "a search of a boundary's structures on the learned potential PET-MAD (44 atoms): 53 s on 16 vCPUs (Intel Xeon).", "r²SCAN relaxation of a fault, with single points of it and of the perfect crystal, in the DFT code (44 atoms): 201 s on 16 vCPUs (AMD EPYC).", "a search of a guest's sites and forms on the learned potential PET-MAD (352 atoms): 244 s on 16 vCPUs (AMD EPYC).", "r²SCAN runs of the wide cell without a guest, in the DFT code, 2 runs (352 atoms): 29 to 88 s each on 16 vCPUs (AMD EPYC, AMD EPYC 9755).", "r²SCAN relaxation and single point of a guest at one site, in the DFT code, 42 runs (352 atoms): 402 to 2,505 s each on 16 vCPUs (AMD EPYC, Intel Xeon).", "HSE06 single points on r²SCAN's structures, in the DFT code (352 atoms): 65 s on one H100.", "PBEsol search for the perfect crystal's volume, in the DFT code (2 atoms): 3 s on 8 vCPUs (AMD EPYC).", "PBEsol single points on r²SCAN's structures, in the DFT code, 3 runs (352 atoms): 246 to 542 s each on 16 vCPUs (AMD EPYC, Intel Xeon, Intel Xeon 6975P-C)."]}